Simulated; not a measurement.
{"series": "Pairs of S on a site of O with a defect on a site of O in wurtzite ZnO, at the charge 0", "what_changes": "the partner", "about": "These values are gathered from the members' own records, and the series may have further members that aren't given here. A pair of members is compared in the methods that have both. The methods disagree on it if two put it in opposite orders, each by more than any stated margin, and it's otherwise too close to tell if one is within that margin. Signs are counted likewise. A percentage is null where the mean size is within the margin. Agreement between methods doesn't show that they're right.", "quantities": [{"quantity": "the relaxation volume, in Å³", "methods_and_checks": ["Plane-wave PAW DFT, from supercells' stresses, with each method on its own lattice. Against measurements, and as a share of their mean size, HSE06 missed the volumes of 12 dopants in Si, Ge, GaAs and diamond by 20% on average, the pressure shifts of 16 levels in Si, Ge, GaAs and InP by 19%, and the traceless dipoles of 6 defects in Si and diamond by 26%, with every clear sign right. Most of those levels' shifts are largely the band's own. No other host was checked, and so no oxide or nitride."], "members": [{"member": "N on a site of O", "HSE06": 13.0, "DD-r²SCAN": 13.0, "r²SCAN": 12.1}, {"member": "S on a site of O", "note": "In the search this pair lay above its separated parts at every Fermi level, so it isn't bound, and would last only while they can't move.", "HSE06": 24.6, "DD-r²SCAN": 24.1, "r²SCAN": 23.7}], "agreement": {"margin": 0.7, "all methods": {"on_each_member's_sign": {"agree": 2, "disagree": 0}, "on_each_pair's_order": {"agree": 1, "disagree": 0}}, "DD-r²SCAN against HSE06": {"on_each_member's_sign": {"agree": 2, "disagree": 0}, "on_each_pair's_order": {"agree": 1, "disagree": 0}, "mean_difference": -0.25, "mean_absolute_difference_as_percent_of_the_mean_size": 1.3, "mean_absolute_difference_in_changes_between_members_as_percent_of_their_mean_size": 4.3}, "r²SCAN against HSE06": {"on_each_member's_sign": {"agree": 2, "disagree": 0}, "on_each_pair's_order": {"agree": 1, "disagree": 0}, "mean_difference": -0.9, "mean_absolute_difference_as_percent_of_the_mean_size": 4.8, "mean_absolute_difference_in_changes_between_members_as_percent_of_their_mean_size": 0.0}}}]}